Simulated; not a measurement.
{"formula": "Rb2Pb2(CO3)3", "space_group": "I2_13", "property": "Bader charges", "method": {"name": "r²SCAN, with Bader's analysis of the density", "program": "our DFT code", "known_error": "In our tests on over 100 crystals, our DFT code's and VASP's mean charges of an element differed by 0.01 e in the median, and by about 0.3 e at most, in perchlorates, where our DFT code's match a calculation with all the electrons."}, "notes": ["A Bader charge is not an oxidation state: in a salt it's usually smaller, and in an alloy it also counts how the atoms share the space.", "Our own script averages the atoms' charges, and gives any maximum of the density on a bond between two like atoms of a non-metal or metalloid to those atoms.", "The values leave out spin–orbit coupling.", "The remaining notes are on the crystal's structure and ground state.", "The gap in r²SCAN is typically 20 to 30% too narrow, by our tests.", "With spin–orbit coupling a gap in r²SCAN is usually too narrow, so it needn't be nearer the real one than the gap without."], "values": {"mean_charges_e": {"Rb": 0.89, "Pb": 1.52, "C": 2.31, "O": -1.31}, "mean_basin_volumes_Å3": {"Rb": 25.6, "Pb": 21.2, "C": 3.2, "O": 15.6}}, "structure": {"cell": {"a": 9.911}, "sites": [["Rb", "8a", 0.3169, 0.3169, 0.3169], ["Pb", "8a", 0.0432, 0.0432, 0.0432], ["C", "12b", 0.3361, 0, 0.25], ["O", "12b", 0.466, 0, 0.25], ["O", "24c", 0.0275, 0.3598, 0.272]], "relaxed_in": "r²SCAN", "starting_structure": "a guess, made by putting other elements into another crystal's structure, and relaxing or resizing it with learned potentials"}, "ground_state": {"method": "r²SCAN", "program": "our DFT code", "energy_above_hull_meV_per_atom": 0, "magnetic_order": "none"}, "run_times": {"this_property": ["Our DFT code, r²SCAN single point with Bader charges (32 atoms, 5×5×5 k-mesh): 27 s on 16 vCPUs (Intel Xeon)."]}}